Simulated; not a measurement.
{"title": "Ordered monolayers of R–SO₃H (R = octadecyl) on bare monoclinic HfO₂(-111)", "method": "Plane-wave PAW DFT in VASP 6.6.1, at 0 K with no vibrations. rev-vdW-DF2 relaxed the structures, and r²SCAN+rVV10, optB88-vdW and BEEF-vdW are single points on those. The three vdW-DFs use VASP's recommended PAW datasets at 500 eV, and r²SCAN+rVV10 harder ones at 600 eV. The single points have real-space projectors, a dipole correction and on a metal a finer mesh of k-points than the relaxations. Smearing is Gaussian, of 0.15 eV on a metal and otherwise 0.03, and energies are extrapolated to none. At each density, rigid molecules with extended chains were packed from random starts, the learned potential PET-MAD-S with D3 relaxed and varied the best of those, and DFT relaxed the lowest few. The free molecule is the lowest of up to four conformers, with its chain extended. A second search on the potential began from the lowest arrangements of the heads and their protons that it had found with ethyl tails.", "known_errors": "This kind of calculation missed our marks against measured monolayers, each of which was compared at its measured density, or else at the one with the lowest energy per molecule. For 33 layers the change of work function was off by 0.5 to 0.6 eV (69 to 87%, by the functional), mostly too negative, which is about as poor as guessing one value. Only 8 of those were measured from a clean face, and there rev-vdW-DF2 was off by 0.4 eV (56%). The tilts of 22 were off by 23° (109%), mostly too large. The thicknesses of 13 were off by 18%, and the densities of 18 by 19%, both mostly too small. The energies are unchecked. A second, harder search of 55 random layers found a packing over 0.1 eV lower for 3 of them, by up to 0.3 eV (16%). It moved their changes of work function, which depend strongly on the packing, by about 0.14 eV (12%) on average, and by up to 1.6 eV. Finer k-points moved 16 layers' energies by at most 0.02 eV (0.3% on average). The layer is a perfect crystal with at most three molecules in its cell, on a flat face. So small a cell can space the heads unevenly, which overstates a layer's crowding. A real layer has disordered chains, domains and pinholes, and may rebuild the face, as thiolates do on Cu, Ag and Au by binding adatoms. The search started from the stated form of the head, with acidic protons free to move, so another form may be lower. No barrier to forming the layer, or to its falling apart, was calculated. The energies leave out the entropy that a gas loses on binding, and any solvent, so they don't by themselves say which density forms. ", "face": {"name": "bare monoclinic HfO₂(-111)", "made": "The slab was cut from the bulk crystal, with 3 trilayers, of which the lowest is held. Its back is bare and relaxed. It keeps the lattice constants of r²SCAN+rVV10, and was relaxed again in each layer's own cell."}, "molecule": {"formula": "C₁₈H₃₈O₃S", "smiles": "OS(=O)(=O)CCCCCCCCCCCCCCCCCC", "R": "octadecyl"}, "equation": "R–SO₃H → RSO₃* + H*", "notation": "* marks what is on the face, and a negative energy is downhill from the clean face and the gas. The H* is on one of the face's anions. A tilt is from the face's normal, and the thickness runs from the clean face's highest atom to each molecule's highest, both other than H, and is averaged over the cell's molecules. The change of work function is that of the vacuum level over the face, against that under the slab. It leaves out band bending.", "layers": [{"molecules_per_nm²": 4.58, "area_per_molecule_Å²": 21.8, "molecules_in_the_cell": 2, "k_points": "3×3", "energy_of_the_equation_per_molecule_eV": {"rev-vdW-DF2": -3.71, "r²SCAN+rVV10": -4.06, "optB88-vdW": -4.47, "BEEF-vdW": -2.66}, "energy_per_area_in_rev-vdW-DF2_eV_per_nm²": -17.0, "change_of_work_function_eV": {"rev-vdW-DF2": -0.7, "r²SCAN+rVV10": -0.61, "optB88-vdW": -0.69, "BEEF-vdW": -0.56}, "tilt_of_each_tail_degrees": [41, 40], "thickness_Å": 20.1, "gauche_bonds_within_the_cell's_tails": 0, "each_molecule's_bonds_to_the_face_Å": ["O–Hf 2.08", "O–Hf 2.16, O–Hf 2.30"], "packings_relaxed_with_the_potential": 479, "DFT's_other_packings_above_it_eV_per_molecule": [0.1, 0.2]}, {"molecules_per_nm²": 2.29, "area_per_molecule_Å²": 43.7, "molecules_in_the_cell": 1, "k_points": "3×3", "energy_of_the_equation_per_molecule_eV": {"rev-vdW-DF2": -4.6, "r²SCAN+rVV10": -4.95, "optB88-vdW": -5.33, "BEEF-vdW": -3.86}, "energy_per_area_in_rev-vdW-DF2_eV_per_nm²": -10.5, "change_of_work_function_eV": {"rev-vdW-DF2": -1.31, "r²SCAN+rVV10": -1.29, "optB88-vdW": -1.31, "BEEF-vdW": -1.23}, "tilt_of_each_tail_degrees": [67], "thickness_Å": 11.0, "gauche_bonds_within_the_cell's_tails": 0, "each_molecule's_bonds_to_the_face_Å": ["O–Hf 2.20, O–Hf 2.22"], "packings_relaxed_with_the_potential": 239, "DFT's_other_packings_above_it_eV_per_molecule": [0.08, 0.08]}], "between_the_densities": {"molecules_per_nm²_with_the_lowest_energy_per_molecule": {"rev-vdW-DF2": 2.29, "r²SCAN+rVV10": 2.29, "optB88-vdW": 2.29, "BEEF-vdW": 2.29}, "one_density_is_within_0.05_eV_of_the_lowest_in_every_method": true, "energy_of_each_added_molecule_eV": {"from 2.29 to 4.58 per nm²": {"rev-vdW-DF2": -2.8, "r²SCAN+rVV10": -3.2, "optB88-vdW": -3.6, "BEEF-vdW": -1.5}}, "note": "An added molecule's energy is a small difference between two layers, which magnifies their errors several times."}, "structure_of_one_layer": {"molecules_per_nm²": 4.58, "cell_Å": [[6.265, 3.678, 0.0], [-5.605, 3.678, 0.0], [0.0, 0.0, 54.0]], "atoms_Å": ["O -3.95 3.17 1.00 held", "O 4.99 4.09 1.45 held", "O -1.22 4.18 1.55 held", "Hf -2.43 2.31 1.90 held", "O 2.56 4.31 1.95 held", "Hf 3.79 2.56 2.16 held", "Hf 0.65 3.77 2.45 held", "O 1.77 1.99 2.14 held", "Hf -5.03 3.99 2.42 held", "O 0.22 5.78 2.94 held", "O -0.57 2.21 3.15 held", "O -3.36 3.06 3.49 held", "O 3.72 2.88 4.13", "O 1.03 3.83 4.51", "O 0.24 0.28 4.74", "Hf -0.12 5.71 5.05", "O -1.38 4.10 5.27", "Hf -0.28 2.25 5.30", "Hf -3.34 3.48 5.49", "O -2.23 1.67 5.51", "Hf 2.79 3.79 5.74", "O 1.80 1.81 6.08", "O 1.62 5.60 6.26", "O 4.51 2.94 6.60", "O -0.30 2.58 7.34", "O -3.01 3.43 7.68", "O 2.48 3.74 7.85", "Hf 1.44 1.68 8.18", "O -5.40 3.78 8.51", "Hf 1.94 5.64 8.46", "Hf 4.47 3.16 8.63", "O -0.00 5.08 8.50", "Hf -1.24 3.56 8.93", "O -2.30 1.52 9.41", "O -2.39 5.35 9.18", "O 0.55 2.72 9.73", "O -1.59 3.66 10.98", "S -1.54 3.21 12.42", "O -2.34 2.00 12.57", "O -0.16 3.12 12.90", "C -2.34 4.58 13.22", "C -2.40 4.49 14.74", "C -3.13 5.73 15.26", "C -3.25 5.80 16.78", "C -3.94 7.09 17.22", "C -4.11 7.22 18.73", "C -4.79 8.53 19.13", "C -4.99 8.68 20.64", "C -5.68 9.98 21.03", "C -5.88 10.12 22.54", "C -6.58 11.42 22.94", "C -6.79 11.56 24.45", "C -7.49 12.86 24.85", "C -7.68 13.00 26.36", "C -8.38 14.30 26.76", "C -8.57 14.47 28.26", "C -9.27 15.78 28.64", "C -9.43 15.98 30.14", "H -3.34 4.63 12.77", "H -1.79 5.47 12.88", "H -1.38 4.42 15.17", "H -2.93 3.57 15.05", "H -4.13 5.78 14.81", "H -2.60 6.63 14.90", "H -3.81 4.92 17.16", "H -2.25 5.73 17.25", "H -3.36 7.95 16.84", "H -4.93 7.15 16.74", "H -4.69 6.37 19.12", "H -3.12 7.16 19.22", "H -5.77 8.60 18.63", "H -4.20 9.38 18.75", "H -4.00 8.61 21.14", "H -5.57 7.82 21.02", "H -6.66 10.04 20.52", "H -5.09 10.84 20.66", "H -6.46 9.26 22.92", "H -4.90 10.06 23.05", "H -7.57 11.48 22.43", "H -6.00 12.28 22.56", "H -7.36 10.70 24.83", "H -5.80 11.50 24.96", "H -8.47 12.91 24.34", "H -6.91 13.72 24.47", "H -8.26 12.14 26.74", "H -6.70 12.95 26.86", "H -9.37 14.36 26.25", "H -7.80 15.16 26.36", "H -7.58 14.43 28.76", "H -9.14 13.62 28.66", "H -8.71 16.63 28.21", "H -10.26 15.81 28.15", "H -8.45 16.01 30.65", "H -10.02 15.17 30.60", "H -9.95 16.93 30.37", "O 1.67 5.69 10.60", "S 0.85 6.70 11.38", "O 1.48 8.00 11.35", "O -0.55 6.71 10.85", "C 0.83 6.17 13.09", "C 0.15 7.25 13.92", "C 0.21 7.09 15.45", "C -0.45 8.32 16.09", "C -0.54 8.35 17.62", "C -1.22 9.64 18.11", "C -1.39 9.75 19.63", "C -2.07 11.05 20.05", "C -2.27 11.20 21.56", "C -2.97 12.50 21.96", "C -3.18 12.65 23.47", "C -3.88 13.95 23.87", "C -4.08 14.10 25.38", "C -4.78 15.40 25.78", "C -4.97 15.55 27.30", "C -5.67 16.85 27.70", "C -5.84 17.00 29.21", "C -6.56 18.29 29.61", "H 1.90 6.04 13.31", "H 0.37 5.17 13.12", "H -0.91 7.34 13.62", "H 0.60 8.22 13.67", "H 1.26 7.00 15.79", "H -0.30 6.17 15.78", "H 0.09 9.22 15.74", "H -1.47 8.43 15.67", "H -1.11 7.47 17.98", "H 0.47 8.27 18.06", "H -0.64 10.51 17.74", "H -2.21 9.73 17.63", "H -0.40 9.68 20.12", "H -1.97 8.89 20.00", "H -3.06 11.13 19.55", "H -1.49 11.91 19.68", "H -1.29 11.13 22.07", "H -2.86 10.34 21.94", "H -2.38 13.36 21.59", "H -3.95 12.56 21.45", "H -2.20 12.59 23.99", "H -3.76 11.79 23.85", "H -3.30 14.81 23.49", "H -4.86 14.01 23.36", "H -3.10 14.04 25.89", "H -4.66 13.24 25.76", "H -4.21 16.26 25.40", "H -5.77 15.45 25.28", "H -3.99 15.49 27.80", "H -5.55 14.68 27.68", "H -6.66 16.90 27.21", "H -5.10 17.71 27.30", "H -6.40 16.13 29.61", "H -4.85 16.97 29.69", "H -7.58 18.33 29.18", "H -6.02 19.18 29.25", "H -6.66 18.38 30.70", "H 0.63 2.36 10.64", "H -2.35 1.49 10.40"]}, "run_times": ["rev-vdW-DF2 relaxation of a molecule in VASP, with the learned potential PET-MAD-S choosing the steps, 3 runs (60 atoms): 833 to 1,070 s each on 32 vCPUs (AMD EPYC).", "single points of a molecule in VASP, in rev-vdW-DF2, optB88-vdW, BEEF-vdW (60 atoms): 626 s on 32 vCPUs (AMD EPYC).", "single points of a molecule in VASP, in r²SCAN+rVV10 (60 atoms): 760 s on 32 vCPUs (AMD EPYC).", "search over packings with the learned potential PET-MAD-S and D3, 6 runs (60 to 156 atoms): 395 to 2,301 s each on 32 vCPUs (AMD EPYC, Intel Xeon).", "rev-vdW-DF2 relaxation in VASP, with the learned potential PET-MAD-S choosing the steps, 6 runs (96 to 156 atoms): 862 to 26,149 s each on 32 vCPUs (AMD EPYC, Intel Xeon).", "rev-vdW-DF2 relaxation in VASP, with the learned potential PET-MAD-S choosing the steps, 3 runs (36 atoms): 897 to 1,102 s each on 16 vCPUs (AMD EPYC, Intel Xeon).", "single points in VASP, in rev-vdW-DF2, optB88-vdW, BEEF-vdW, 2 runs (96 to 156 atoms): 844 to 1,032 s each on 32 vCPUs (AMD EPYC).", "single points in VASP, in r²SCAN+rVV10, 3 runs (36 to 156 atoms): 888 to 1,750 s each on 32 vCPUs (AMD EPYC, Intel Xeon).", "single points in VASP, in rev-vdW-DF2, with spin, 2 runs (96 to 156 atoms): 965 to 1,214 s each on 32 vCPUs (AMD EPYC).", "single points in VASP, in rev-vdW-DF2, optB88-vdW, BEEF-vdW (36 atoms): 803 s on 16 vCPUs (AMD EPYC).", "search over packings with the learned potential PET-MAD-S and D3, 6 runs (48 to 96 atoms): 211 to 700 s each on 16 vCPUs (AMD EPYC, Intel Xeon)."]}